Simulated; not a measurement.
{"formula": "Cs4PdAs2S8", "space_group": "P-1", "property": "orbital make-up of the electronic states", "method": {"name": "r²SCAN+rVV10, with Löwdin's projections of the states", "program": "our DFT code", "known_error": "In our tests on 61 crystals, our DFT code and VASP agreed within 0.05 eV on a centre and 1 point on a share nine times in ten, but another choice of orbitals often changes a share by 10 to 60% of itself, and typically moves a centre by 0.1 eV, or by 0.3 for an early metal's d and 0.7 for a metal's p."}, "notes": ["Our DFT code projects the states on free atoms' orbitals, made orthogonal by Löwdin's method, and our own script averages over energy, so counts and shares are approximate.", "A shell's centre is the mean energy of the middle 80% of its filled states, over all its element's atoms, and its marks are the means around their 10% and 90% points. Its count includes its share of the bonds, so a formally empty shell has one too.", "Energies are from the valence-band top, and states are counted down to −12 eV, or −17 for Cs 5p, As 4s, As 4p and S 3p. A shell may have gaps between its marks, so its centre is a mean and needn't be a level. Weight in a distant band can pull a mark far out, and the centre too.", "The shares of the highest filled and the lowest empty state are means over any states that are degenerate with them. Those within 0.3 eV can differ, since a flatter band nearby can outweigh that state.", "The rest of the states lies in shells that aren't named, such as most elements' outer s, or in no orbital, as between the atoms. Most metals' empty p shells aren't projected on, so their neighbours' counts and shares take in part of that weight.", "The empty d shell of Cs isn't projected on, so the other atoms' shares take in part of that weight.", "These states are calculated without spin–orbit coupling, which would split Cs 5p.", "The remaining notes are on the crystal's structure and ground state.", "The gap in r²SCAN+rVV10 is typically 20 to 30% too narrow, by our tests."], "values": {"filled_shells": {"Cs 5p": {"electrons_per_atom": 6.0, "centre_eV": -7.58, "lower_mark_eV": -7.9, "upper_mark_eV": -7.1}, "Pd 4d": {"electrons_per_atom": 8.9, "centre_eV": -2.15, "lower_mark_eV": -4.6, "upper_mark_eV": -0.3}, "As 4s": {"electrons_per_atom": 1.4, "centre_eV": -12.8, "lower_mark_eV": -15.4, "upper_mark_eV": -7.9}, "As 4p": {"electrons_per_atom": 2.8, "centre_eV": null, "lower_mark_eV": null, "upper_mark_eV": -3.3}, "S 3p": {"electrons_per_atom": 4.7, "centre_eV": -1.96, "lower_mark_eV": -5.3, "upper_mark_eV": -0.4}}, "shares_within_0.3_eV_of_the_valence_band_top_percent": {"S 3p": 70, "Pd 4d": 28, "the rest": 2}, "shares_within_0.3_eV_of_the_conduction_band_bottom_percent": {"S 3p": 53, "Pd 4d": 29, "As 4s": 3, "As 4p": 2, "the rest": 13}, "shares_of_the_highest_filled_state_percent": {"S 3p": 74, "Pd 4d": 24, "the rest": 2}, "shares_of_the_lowest_empty_state_percent": {"S 3p": 52, "Pd 4d": 30, "As 4s": 2, "As 4p": 2, "the rest": 13}}, "structure": {"cell": {"a": 7.005, "b": 7.275, "c": 9.57, "alpha": 88.55, "beta": 73.09, "gamma": 83.02}, "sites": [["Cs", "2i", 0.3048, 0.3044, 0.1201], ["Cs", "2i", 0.2932, 0.7586, 0.4796], ["Pd", "1a", 0, 0, 0], ["As", "2i", 0.1523, 0.2629, 0.7293], ["S", "2i", 0.152, 0.8087, 0.1488], ["S", "2i", 0.2111, 0.2542, 0.4976], ["S", "2i", 0.2217, 0.5133, 0.8026], ["S", "2i", 0.3019, 1.0163, 0.8144]], "relaxed_in": "r²SCAN+rVV10", "starting_structure": "a guess, made by putting other elements into another crystal's structure, and relaxing or resizing it with learned potentials"}, "ground_state": {"method": "r²SCAN+rVV10", "program": "our DFT code", "energy_above_hull_meV_per_atom": 0, "magnetic_order": "none"}, "notes_on_the_results": {"notes": ["Part of As 4p lies far down, among the s bands, which pull its lower mark down to −12.6 eV, and can pull its centre too, which comes out at −6.74 eV, so neither is given as a value.", "The highest energy at which Cs 5p holds most of the states is −7.16 eV, and the next band begins 2.05 eV above that."]}, "run_times": {"this_property": ["Our DFT code, r²SCAN+rVV10 single point with density of states (15 atoms, 48 k-points, 432-point k-mesh for the density of states): 49 s on 16 vCPUs (AMD EPYC)."]}}